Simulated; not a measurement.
{"film": "amorphous In–Ga–Zn oxide (In:Ga:Zn = 2:1:1)", "defect": "an oxygen vacancy", "series": "Oxygen vacancies in amorphous In–Ga–Zn oxide (In:Ga:Zn = 2:1:1), from site to site", "method": "Plane-wave PAW DFT in our DFT code, at the one k-point (¼, ¼, ¼) and at the film's own fixed lattice. r²SCAN found the structures, with the middle of a smooth cutoff at 330 eV in the searches and then at 540 eV. HSE06, DD-PBE0 and HISS are single points at those structures, at 510 eV. DD-PBE0 has 1/ε∞ = 0.267 of exact exchange, by the film's calculated ε∞, and HISS is a double range-separated hybrid. An even number of electrons was relaxed without spin, and then tested for a lower magnetic state in r²SCAN, but in the hybrids only at saddles with a narrow gap. \"HSE06, relaxed\" is no single point, but has each structure converged again in HSE06. At each charge DFT relaxed starting structures about the site, and for a full shell that stayed there a learned potential proposed more. The lowest form at the site was taken, which needn't be the lowest in the cell. Where hops were searched, it then settled, step by step, into any lower minimum that it reaches with its electrons kept, either over less than 0.2 eV or, if that minimum is no hop away, by a way no higher than its lowest hop. Values are for the settled form unless they say otherwise. A vacancy lies at that O site of the perfect film which is left over when all O are matched to those by the least movement, so it can move while trapped electrons stay on some of the same metals. An ionised one often settles at another site, and its main level then includes that move. Annealing, which wasn't done, would let an ionised one find lower sites and the glass close up further about it, and so raise its levels. A hop moves an O or H by over 1.5 Å to another site, or changes what an H is bonded to. It keeps any trapped electrons at every minimum and saddle on its way, and in r²SCAN has a barrier back of at least 0.15 eV. Its barrier is r²SCAN's highest saddle over the start, with no zero-point energy or correction for images. Where it has several, those within 0.1 eV of that one were tested too, and some lower ones, as where its prefactor is large. Its rate adds the waiting time over any of them that lengthens the wait by a quarter or more in some method. An untested one may still be the slowest. A rate is along that one way, and counts no time in any minimum but the start. A hop's end may fall further. A single hop may be undone, so these aren't the activation energies of diffusion. Climbing-image nudged elastic bands (NEBs) ran towards the likeliest neighbouring minima. A saddle was sought at each hump, and any that converged was relaxed down both sides, until saddles, or NEBs with no hump, joined the two ends, or a few rounds had run. The lowest hops found are given, with each sort of end in turn. Rates are from harmonic transition-state theory with quantum modes and no thermal expansion, times Skodje and Truhlar's tunnelling factor for a parabolic barrier. A prefactor is one saddle's rate divided by exp(−barrier/kT), so it includes the zero-point energy, which the barrier leaves out. Every method's rate has r²SCAN's prefactor, in which any other mode within 15 cm⁻¹ of zero counts as 15. The modes are the whole cell's, at the lower cutoff. Structures and charges are r²SCAN's. In, Ga and Zn count as bonded to O within 2.65, 2.35 and 2.5 Å, and to H within 2.45, 2.2 and 2.25. A bond to O is broken or made if it passes that by 0.15 Å on both sides. Coordinates are in Å from the O, the vacant site, the H or the middle of two H.", "film's_making": "The film is modelled by 8 cubic, periodic and stoichiometric cells of 171 atoms, with no surface and no hydrogen of their own. A learned potential cooled each from a melt, at 10 K/ps from 1,900 to 700 K, at no pressure. r²SCAN relaxed the cells to zero pressure, though a cube keeps a shear stress of about 1 GPa, and aged them: it put a vacancy (neutral, and +2) or a proton at each O, or a hydride beside each metal atom, relaxed, undid that and relaxed again, and kept any form that was over 0.04 eV lower with no O–O or metal–metal bond. A wider search can still find lower ones. A sputtered or ALD film isn't made so, and its structure may differ.", "known_errors": "At 34 sites r²SCAN's search was repeated with twice the effort and another seed. Of their 50 lowest barriers, 37 stayed within 0.05 eV. The rest moved by a median of 24%, and three several-fold, mostly as the defect began in another form. At the full cutoff and with opposite finite differences, 12 hops' r²SCAN prefactors moved by 0.08 of a decade (root mean square; 20%), but the harmonic approximation itself wasn't tested. Converged again in cells eight times as large, in r²SCAN at the lower cutoff, 61 barriers moved by 0.10 eV (root mean square; 12% of their mean), and most where the defect rearranges the film widely. Nine more had saddles whose filled level lay over r²SCAN's conduction edge or within 0.3 eV of it, and at least four of those ionised. Even with their electrons kept at the defect, the nine fell by 25% on average (17% in HSE06 at those structures), and two by over 75%. At the same structures, 31 r²SCAN barriers differed in VASP by 0.05 eV (root mean square; 6%). Against the RPA at the same structures, 36 barriers of defects with H were on average 12% lower in r²SCAN, and 7 to 8% in HSE06 and DD-PBE0, while HISS's scattered by 12%. For 24 of bare vacancies, the root mean square difference was 5% in HSE06 and DD-PBE0, 10% in r²SCAN and 14% in HISS. ", "lab_check": "We found no measured barrier or rate that is known to be this defect's, so these values are unchecked. Models of films' anneals and transistors' drift that were built on like calculations have missed their tests against measurements.", "cell": {"atoms": "In36 Ga18 Zn18 O99", "side_Å": 13.01, "film's_density_g/cm³": 6.1}, "site": "cell 2, site 155 (In2GaZn), an O that was chosen at random, apart from its cell's others", "charges": [{"charge": "+2", "start": {"vacant_O_site_in_the_perfect_film,_which_isn't_the_chosen_one": {"its_metals_(and_how_many_O_each_has)": "Zn at 1.94 Å (4 O), Zn at 2.07 Å (5 O), In at 2.17 Å (6 O), In at 2.25 Å (6 O)", "Bader_charge_e": -1.31, "electron's_potential_energy_over_the_mean_at_O_eV": 0.64}}, "search": "21 relaxations at neighbouring places, 49 NEBs and 54 saddles", "hops": [{"hop": "the vacancy moves", "saddles_on_the_way": 2, "at_the_highest": "a rearrangement on the way", "film's_change": {"furthest_move": "O by 2.46 Å", "move_over_0.5_Å": "5 O, 1 Zn, 1 In and 1 Ga", "bonds_broken": "3 In–O, 2 Ga–O and 1 Zn–O", "bonds_made": "2 In–O and 4 Zn–O"}, "saddle": {"its_unstable_mode_moves_most": "O", "moving_O's_metals": "Zn at 1.95 Å (4 O), Zn at 2.00 Å (5 O), In at 2.31 Å (6 O), In at 2.57 Å (5 O)", "atoms_within_3.5_Å_of_the_moving_O_xyz": "O 0.00 0.00 0.00; Zn -1.29 1.00 1.06; Zn 1.88 -0.51 -0.42; In -0.85 -0.05 -2.14; In 0.22 -1.35 2.17; O 0.84 -1.89 -1.64; In 0.94 2.39 -1.06; Ga -0.55 -2.69 -0.74; O -1.08 2.64 0.01; O 0.89 0.91 -2.56; O 2.15 -0.63 1.80; O -0.62 0.40 2.83; O -1.98 -1.66 -1.40; O -1.16 -2.50 1.05; O 2.71 1.36 -0.51; O -3.14 0.37 0.87", "imaginary_wavenumber_cm⁻¹": 87}, "end": {"metals_about_the_emptied_site": "InGaZn"}, "end_over_the_start_eV": {"r²SCAN": 0.6, "HSE06": 0.62, "DD-PBE0": 0.62, "HISS": 0.63, "HSE06, relaxed": 0.61}, "barrier_eV": {"r²SCAN": 0.76, "HSE06": 0.84, "DD-PBE0": 0.85, "HISS": 0.91, "HSE06, relaxed": 0.82}, "barrier's_range_across_methods": {"eV": 0.15, "percent_of_their_mean": 18}, "zero-point_change_eV": -0.04, "rates": {"100 °C": {"prefactor_THz": 150.0, "log10_of_the_rate_per_second": {"r²SCAN": 3.9, "HSE06": 2.8, "DD-PBE0": 2.7, "HISS": 1.8, "HSE06, relaxed": 3.1}, "range_in_decades": 2.1}, "250 °C": {"prefactor_THz": 140.0, "log10_of_the_rate_per_second": {"r²SCAN": 6.8, "HSE06": 6.0, "DD-PBE0": 6.0, "HISS": 5.3, "HSE06, relaxed": 6.2}, "range_in_decades": 1.5}, "400 °C": {"prefactor_THz": 130.0, "log10_of_the_rate_per_second": {"r²SCAN": 8.4, "HSE06": 7.8, "DD-PBE0": 7.8, "HISS": 7.3, "HSE06, relaxed": 8.0}, "range_in_decades": 1.1}}}, {"hop": "the vacancy moves", "saddles_on_the_way": 1, "film's_change": {"furthest_move": "O by 2.09 Å", "move_over_0.5_Å": "3 O and 3 Zn", "bonds_broken": "1 In–O, 1 Ga–O and 2 Zn–O", "bonds_made": "4 Zn–O"}, "saddle": {"its_unstable_mode_moves_most": "O", "moving_O's_metals": "Zn at 1.98 Å (4 O), In at 2.03 Å (5 O), In at 2.07 Å (5 O)", "atoms_within_3.5_Å_of_the_moving_O_xyz": "O 0.00 0.00 0.00; Zn 1.44 -1.23 0.57; In -1.27 -0.77 -1.38; In 1.01 1.80 -0.20; O 2.55 0.53 0.56; O -0.03 -2.54 -1.23; O -1.82 1.89 1.24; Zn -1.86 0.33 2.30; O -0.46 2.79 -1.27; O 0.60 -2.72 1.41; O -2.73 0.69 -1.50; O -2.38 -2.22 -0.20; O 0.97 2.56 1.85; O 2.70 -1.66 -1.00; Ga -0.87 -3.29 0.41", "imaginary_wavenumber_cm⁻¹": 48}, "end": {"metals_about_the_emptied_site": "In2Ga"}, "end_over_the_start_eV": {"r²SCAN": 0.62, "HSE06": 0.64, "DD-PBE0": 0.65, "HISS": 0.71, "HSE06, relaxed": 0.63}, "barrier_eV": {"r²SCAN": 0.81, "HSE06": 0.79, "DD-PBE0": 0.79, "HISS": 0.8, "HSE06, relaxed": 0.79}, "barrier's_range_across_methods": {"eV": 0.02, "percent_of_their_mean": 2}, "zero-point_change_eV": 0.0, "rates": {"100 °C": {"prefactor_THz": 1.6, "log10_of_the_rate_per_second": {"r²SCAN": 1.3, "HSE06": 1.5, "DD-PBE0": 1.5, "HISS": 1.4, "HSE06, relaxed": 1.6}, "range_in_decades": 0.2}, "250 °C": {"prefactor_THz": 1.7, "log10_of_the_rate_per_second": {"r²SCAN": 4.5, "HSE06": 4.6, "DD-PBE0": 4.6, "HISS": 4.5, "HSE06, relaxed": 4.6}, "range_in_decades": 0.2}, "400 °C": {"prefactor_THz": 1.8, "log10_of_the_rate_per_second": {"r²SCAN": 6.2, "HSE06": 6.3, "DD-PBE0": 6.3, "HISS": 6.3, "HSE06, relaxed": 6.3}, "range_in_decades": 0.1}}}, {"hop": "the vacancy moves", "saddles_on_the_way": 2, "at_the_highest": "a rearrangement on the way", "film's_change": {"furthest_move": "O by 1.53 Å", "move_over_0.5_Å": "2 O and 1 Zn", "bonds_broken": "2 Ga–O and 1 Zn–O", "bonds_made": "1 In–O, 1 Ga–O and 2 Zn–O"}, "saddle": {"its_unstable_mode_moves_most": "O", "moving_O's_metals": "Ga at 1.89 Å (4 O), Zn at 1.95 Å (4 O), Zn at 2.41 Å (5 O)", "atoms_within_3.5_Å_of_the_moving_O_xyz": "O 0.00 0.00 0.00; Ga -1.01 -1.31 0.92; Zn -0.24 -0.47 -1.88; Zn -0.34 2.31 0.61; Ga 2.44 0.76 0.49; O 1.58 2.19 -0.12; O -0.14 -2.84 0.34; O -0.67 -0.93 2.73; Zn 1.71 -2.44 0.40; O -2.82 -1.51 0.58; O 2.43 0.49 2.25; O 0.16 1.03 -3.20; In 1.63 2.14 -2.18; O -0.74 2.05 2.71", "imaginary_wavenumber_cm⁻¹": 92}, "end": {"metals_about_the_emptied_site": "GaZn2"}, "end_over_the_start_eV": {"r²SCAN": 0.47, "HSE06": 0.51, "DD-PBE0": 0.51, "HISS": 0.51, "HSE06, relaxed": 0.51}, "barrier_eV": {"r²SCAN": 0.95, "HSE06": 1.03, "DD-PBE0": 1.04, "HISS": 1.14, "HSE06, relaxed": 1.03}, "barrier's_range_across_methods": {"eV": 0.2, "percent_of_their_mean": 19}, "zero-point_change_eV": -0.04, "other_saddles_that_slow_it": [{"over_r²SCAN's_highest_eV": {"r²SCAN": -0.11, "HSE06": -0.13, "DD-PBE0": -0.13, "HISS": -0.2}, "imaginary_wavenumber_cm⁻¹": 48, "zero-point_change_eV": -0.02, "prefactor_THz": {"100 °C": 14.0, "250 °C": 14.0, "400 °C": 14.0}}], "rates": {"100 °C": {"prefactor_THz": 55.0, "log10_of_the_rate_per_second": {"r²SCAN": 0.9, "HSE06": -0.2, "DD-PBE0": -0.4, "HISS": -1.7, "HSE06, relaxed": -0.2}, "range_in_decades": 2.6}, "250 °C": {"prefactor_THz": 50.0, "log10_of_the_rate_per_second": {"r²SCAN": 4.5, "HSE06": 3.7, "DD-PBE0": 3.6, "HISS": 2.7, "HSE06, relaxed": 3.7}, "range_in_decades": 1.8}, "400 °C": {"prefactor_THz": 48.0, "log10_of_the_rate_per_second": {"r²SCAN": 6.4, "HSE06": 5.8, "DD-PBE0": 5.7, "HISS": 5.1, "HSE06, relaxed": 5.8}, "range_in_decades": 1.3}}, "notes": ["Its rates count the other saddle given too, while the barrier and the prefactor beside them are those of r²SCAN's highest alone. A height over it is from single points at both saddles, as the search left them, with spin tested only at a narrow gap. Relaxed HSE06 takes HSE06's."]}]}, {"charge": "0", "start": {"vacant_O_site_in_the_perfect_film": {"its_metals_(and_how_many_O_each_has)": "Ga at 1.91 Å (4 O), Zn at 2.09 Å (5 O), In at 2.16 Å (6 O), In at 2.17 Å (6 O)", "Bader_charge_e": -1.31, "electron's_potential_energy_over_the_mean_at_O_eV": -0.03}, "trapped_electrons": {"of_the_highest_filled_level": "Ga with 3 O has 18% (and gains 0.59 e), In with 5 O has 11% (and gains 0.40 e), In with 5 O has 6% (and gains 0.19 e)", "closest_of_those_metals": "Ga–In at 2.80 Å, against 3.31 in the perfect film"}}, "search": "14 relaxations at neighbouring places, 9 NEBs and 12 saddles", "ionising": "It can give electrons to the conduction band. In r²SCAN the lowest such way found has its top 0.04 eV over the start. That is only an upper bound, and has no rate, since the band lies well over its true edge at this k-point.", "hops": "None with a converged saddle and its electrons trapped all the way was found within about 3.5 eV, which doesn't show that there is none."}], "note_on_the_runs": "A run of rough relaxations has up to four, with the time of all and the steps of the longest.", "run_times": ["rough r²SCAN relaxations of a search, in our DFT code, 12 runs (170 atoms): 99 to 626 s each on 8 vCPUs (AMD EPYC, Intel Xeon).", "rough r²SCAN bands, with their saddles and descents, in our DFT code, 58 runs (170 atoms): 149 to 1,614 s each on 8 vCPUs (AMD EPYC, Intel Xeon).", "r²SCAN saddle search and single point, in our DFT code, 4 runs (170 atoms): 247 to 310 s each on 8 vCPUs (AMD EPYC).", "single points in HSE06, DD-PBE0, HISS, with the search for lower states, in our DFT code, 6 runs (170 atoms): 38 to 55 s each on one H200.", "HSE06 saddle search and single point, in our DFT code, 3 runs (170 atoms): 29 to 42 s each on one H200.", "r²SCAN relaxation and single point, in our DFT code, 3 runs (170 atoms): 208 to 237 s each on 8 vCPUs (AMD EPYC).", "HSE06 relaxation and single point, in our DFT code, 2 runs (170 atoms): 22 to 32 s each on one H200.", "the whole cell's rough r²SCAN force constants, by finite differences, in our DFT code, 4 runs (170 atoms): 156 to 199 s each on one H200.", "HSE06 relaxation and single point, in our DFT code (170 atoms): 26 s on one H100.", "the whole cell's rough r²SCAN force constants, by finite differences, in our DFT code (170 atoms): 197 s on one H100.", "single points in r²SCAN, HSE06, DD-PBE0, HISS, with the search for lower states, in our DFT code, 2 runs (170 atoms): 42 to 55 s each on one H100."]}